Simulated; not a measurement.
{"material": "I-42d SiO₂(100) on I-43d Th₃P₄(110)", "family": "junctions of semiconductors and insulators", "design": {"substrate": "Th3P4", "film": "SiO2 I-42d", "fit": 1}, "method": "One abrupt interface between two stoichiometric slabs in vacuum, at 0 K, with the film strained to the substrate. Indices are on the axes of each space group's standard setting. Each crystal was relaxed beforehand in r²SCAN+rVV10 in VASP. The learned potential PET-MAD ranked its faces and endings, and with D3 chose the arrangement, and but for magnetic metals and some other magnets set the film's thinning and inner displacements and each slab's far face, which DFT holds as they are. r²SCAN+rVV10 in our DFT code (PAW, 480 eV, dipole correction) relaxed up to 6 Å on each side of the interface, and the same atoms of each slab alone, for up to three pairs of endings. The values are those of the pair with the highest work of separation less the cost of its two cuts, which is the potential's less what the bare slabs gain in DFT. That pair's bare film is then compared, by its shape, with a table, made once beforehand, of the substrates that this library's calculations relaxed for the same cut of its face. Here the most like of them lies clearly above the lowest in a cell that tiles this one, of those with no more paired anions. So the film is also started from that lowest slab, strained to fit, and relaxed and run in the same way as the search's. It ends 0.97 J/m² lower, so the work of separation, the film's bare levels and the dipole are that film's. The field that carries the film's band edges to the interface in the joined cell is still fitted with the search's own film. Band edges are those of the unstrained bulk crystals in HSE06, plus any spin–orbit shift, lined up by the atoms' potentials in each slab's middle, and followed to the interface along any field there. The spin–orbit shifts of Th₃P₄ are from r²SCAN in VASP.", "check_against_measurements": {"summary": "The valence offsets were compared with published measurements on 103 pairs, whatever face was measured, and the conduction offsets on 40, many of them derived from measured gaps. They were 0.91 and 0.93 eV off (root mean square). Half of the valence offsets were within 0.38 eV, but 19 missed by over 1 eV, and the worst by 3.9 eV. Sorted afterwards, those with a face that is said to be made neutral by a partly filled plane, or with a warning of a field, did no better than predicting no change, and those with a gap of over 6 eV were about 1.2 eV off. The work and the dipole are unchecked. About a fifth of the library was added after this comparison: most of its magnets, ordered alloys and semimetals, every crystal of over 24 atoms, and those with Pr, Nd or a noble gas.", "properties": {"valence offset": {"bar": "missed, with a mean error in a change of 0.92 eV, against a bar of 0.35 and 1.76 for predicting no change", "least_change_taken_as_resolved": "0.95 eV"}, "conduction offset": {"bar": "missed, with a mean error in a change of 0.70 eV, against a bar of 0.35 and 1.42 for predicting no change", "least_change_taken_as_resolved": "0.95 eV"}}}, "known_limit": "Our DFT code often warns that a k-mesh, which is shifted off Γ, lacks the crystal's symmetry. For 107 bulk crystals with that warning, the HSE06 gaps were within 0.1 eV of VASP's. Its effect on the slabs is untested.", "warnings": ["Nothing tests how far the two crystals would react in time, or whether this interface could be grown. Other faces, endings or oxygen contents can give very different values."], "caution": "Some of these results are doubtful; see the notes after them.", "substrate": {"formula": "Th3P4", "space_group": "I-43d", "lattice_lengths_A": [8.649, 8.649, 8.649], "face": "(110)", "cells_in_the_ending": 1, "outer_planes_before_relaxing": "P, ThP at 0.9 Å, Th at 1.5 Å, ThP at 2.2 Å (the cut goes through a plane of P₂, and leaves it partly filled, with P)", "on_the_relaxed_bare_face": "each element's outermost atom lies at a depth of 0.0 Å for P and 0.8 Å for Th", "hse06_gap_eV": 0.55, "r2scan_rvv10_gap_without_spin_orbit_coupling_eV": 0.49, "spin_orbit_coupling_included": true, "bare_ionisation_energy_eV": 4.96, "bare_electron_affinity_eV": 4.41}, "film": {"formula": "SiO2", "space_group": "I-42d", "lattice_lengths_A": [4.886, 4.886, 7.298], "face": "(100)", "cells_in_the_ending": 1, "outer_planes_before_relaxing": "O, O at 0.7 Å, Si₂ at 1.2 Å, O at 1.7 Å (the cut goes through a plane of O₂, and leaves it partly filled, with O)", "on_the_relaxed_bare_face": "each element's outermost atom lies at a depth of 0.0 Å for O and 1.2 Å for Si", "note": "The lattice lengths are the unstrained crystal's, and the bare levels the strained film's.", "hse06_gap_eV": 7.83, "r2scan_rvv10_gap_without_spin_orbit_coupling_eV": 6.53, "spin_orbit_coupling_included": false, "bare_ionisation_energy_eV": 9.74, "bare_electron_affinity_eV": 1.91}, "fit": "3 cells of SiO₂(100) on 2 of Th₃P₄(110), with [011] along [001], in 105.8 Å² and 256 atoms; the film is strained by +2.2% and −3.2% in the plane and +1.3% along its normal", "values": {"valence_offset_eV": -4.17, "conduction_offset_eV": 3.11, "work_of_separation_J_per_m2": 1.68, "shortest_distance_across_A": 2.14, "interface_dipole_eV": 0.61, "alignment": "straddling (type I), with the lower conduction edge in Th₃P₄ and the higher valence edge in Th₃P₄"}, "standard_errors": {}, "definitions": {"valence_offset_eV": "The film's valence edge less the substrate's.", "conduction_offset_eV": "The film's conduction edge less the substrate's.", "work_of_separation_J_per_m2": "The energy to part the interface into two relaxed slabs, with the film still strained.", "shortest_distance_across_A": "The shortest distance between an atom of the substrate and one of the film.", "interface_dipole_eV": "How far joining raises the film's levels against the substrate's, from where a common vacuum level puts them."}, "search": ["the learned potential PET-MAD, with D3's dispersion, relaxed 32 placings, and has a work of separation of 2.77 J/m² for this one, against its own bare slabs", "Th₃P₄ ends, before relaxing and in one cell of its face, in P, ThP at 0.9 Å, Th at 1.5 Å, ThP at 2.2 Å (the cut goes through a plane of P₂, and leaves it partly filled, with P)", "SiO₂ ends, before relaxing and in one cell of its face, in O, O at 0.7 Å, Si₂ at 1.2 Å, O at 1.7 Å (the cut goes through a plane of O₂, and leaves it partly filled, with O)"], "other_endings": [], "bonding": "shortest distance across 2.14 Å (O–Th, the film's atom first); contacts within 1.17 times their covalent radii and 0.7 Å of both atoms' shortest: O–Th 5.7 per nm² at 2.14–3.04 Å, Si–P 2.8 per nm² at 2.18–2.23 Å", "structure": {"cell_A": [[4.994, 7.062, 0.0], [-9.988, 7.062, 0.0], [0.0, 0.0, 57.6]], "symbols": "P Th P Th P Th P P Th P Th P Th P P Th P Th P Th P P Th P Th P Th P P Th P Th P Th P P Th P Th P Th P P Th P Th P Th P P Th P Th P Th P P Th P Th P Th P P Th P Th P Th P P Th P Th P Th P P Th P Th P Th P P Th P Th P Th P P Th P Th P Th P P Th P Th P Th P P Th P Th P Th P O O Si Si O O O O Si Si O O O O Si Si O O O O Si Si O O O O Si Si O O O O Si Si O O O O Si Si O O O O Si Si O O O O Si Si O O O O Si Si O O O O Si Si O O O O Si Si O O O O Si Si O O O O Si Si O O O O Si Si O O O O Si Si O O O O Si Si O O O O Si Si O O O O Si Si O O O O Si Si O O O O Si Si O O O O Si Si O O O O Si Si O O O O Si Si O O", "substrate_atoms": 112, "positions_from_the_learned_potential_A": [[0.76, 3.3, 6.63], [-0.4, 5.73, 7.48], [-5.86, 7.71, 7.5], [-0.76, 1.59, 8.2], [-5.71, 12.68, 8.44], [-7.09, 10.12, 8.63], [0.38, 4.24, 9.69], [-8.39, 7.72, 9.63], [1.91, 6.64, 10.38], [-4.71, 9.4, 10.53], [-1.92, 5.28, 11.07], [2.86, 4.05, 11.65], [0.6, 2.22, 11.89], [-7.42, 7.06, 12.62], [-3.67, 7.06, 12.62], [-5.62, 9.27, 13.39], [-0.86, 4.08, 13.58], [1.87, 5.3, 14.15], [1.64, 2.32, 14.72], [-1.87, 6.62, 14.91], [-4.6, 7.72, 15.68], [-5.85, 11.25, 15.68], [-0.62, 3.09, 16.44], [0.39, 5.85, 16.64], [-6.87, 8.83, 17.21], [-9.6, 7.62, 17.78], [3.12, 5.74, 17.97], [-4.92, 10.59, 18.74], [1.32, 3.53, 18.74], [-0.62, 5.74, 19.5], [-5.85, 7.62, 19.7], [-0.62, 1.77, 20.27], [4.14, 5.85, 20.84], [-6.87, 10.15, 21.03], [0.39, 4.19, 21.79], [-8.35, 7.72, 21.79], [1.87, 6.62, 22.56], [-4.6, 9.38, 22.75], [-1.87, 5.3, 23.32], [-7.1, 11.15, 23.89], [0.62, 2.21, 24.09], [-7.42, 7.06, 24.85], [-3.67, 7.06, 24.85], [-5.64, 9.27, 25.61], [-0.93, 4.08, 25.78], [1.85, 5.31, 26.38], [1.66, 2.37, 26.94], [-1.92, 6.57, 27.26], [-4.72, 7.75, 27.99], [-5.86, 11.32, 27.86], [-0.66, 3.09, 28.56], [0.41, 5.82, 28.82], [-6.87, 8.98, 29.48], [-9.3, 7.74, 29.49], [3.54, 6.03, 30.1], [-4.8, 10.87, 30.96], [-1.74, 10.36, 6.63], [-7.89, 5.73, 7.48], [1.63, 7.71, 7.5], [-3.26, 8.65, 8.2], [-3.22, 5.62, 8.44], [0.4, 10.12, 8.63], [-2.12, 11.3, 9.69], [-0.9, 7.72, 9.63], [-5.58, 6.64, 10.38], [-2.21, 2.33, 10.53], [-4.42, 12.34, 11.07], [-4.63, 4.05, 11.65], [-1.89, 9.28, 11.89], [0.07, 7.06, 12.62], [3.82, 7.06, 12.62], [-3.12, 2.21, 13.39], [-3.35, 11.15, 13.58], [-5.62, 5.3, 14.15], [-0.86, 9.38, 14.72], [-4.37, 13.68, 14.91], [2.89, 7.72, 15.68], [-3.35, 4.19, 15.68], [-3.12, 10.15, 16.44], [-7.1, 5.85, 16.64], [0.62, 8.83, 17.21], [-2.11, 7.62, 17.78], [-4.37, 5.74, 17.97], [-2.42, 3.53, 18.74], [-1.17, 10.59, 18.74], [-8.11, 5.74, 19.5], [1.64, 7.62, 19.7], [-3.12, 8.83, 20.27], [-3.35, 5.85, 20.84], [-4.37, 3.09, 21.03], [-2.11, 11.25, 21.79], [-0.86, 7.72, 21.79], [-5.62, 6.62, 22.56], [-2.11, 2.32, 22.75], [-4.37, 12.36, 23.32], [-4.6, 4.08, 23.89], [-1.87, 9.27, 24.09], [0.07, 7.06, 24.85], [3.82, 7.06, 24.85], [1.83, 9.27, 25.61], [-3.33, 11.08, 25.79], [-5.6, 5.26, 26.38], [-0.84, 9.32, 27.16], [-9.3, 6.62, 26.96], [2.78, 7.79, 27.81], [-3.43, 4.25, 28.21], [-3.22, 10.18, 28.68], [-7.11, 5.76, 28.74], [0.66, 8.74, 29.57], [-2.45, 7.59, 30.25], [-4.89, 5.82, 30.34], [-1.66, 1.85, 30.99], [-2.18, 7.58, 50.97], [-5.2, 9.85, 50.45], [-4.64, 11.41, 50.02], [-5.4, 8.6, 49.53], [-4.49, 7.34, 49.53], [-6.65, 8.52, 48.58], [-4.02, 10.99, 48.53], [-7.7, 6.18, 47.89], [-7.35, 7.65, 47.36], [-3.21, 11.78, 47.38], [-8.62, 8.51, 46.91], [-2.48, 7.34, 46.09], [-6.32, 7.52, 46.13], [-5.24, 9.77, 45.4], [-3.17, 6.54, 44.87], [-5.66, 8.31, 44.87], [-4.42, 7.42, 44.35], [-6.67, 8.51, 43.63], [-3.82, 11.04, 43.63], [-7.74, 6.24, 42.93], [-7.33, 7.71, 42.4], [-3.16, 11.84, 42.4], [-8.58, 8.6, 41.87], [-2.51, 7.33, 41.16], [-6.32, 7.51, 41.16], [-5.24, 9.77, 40.45], [-3.17, 6.54, 39.92], [-5.66, 8.31, 39.92], [-4.42, 7.42, 39.4], [-6.67, 8.51, 38.69], [-3.82, 11.04, 38.69], [-7.74, 6.24, 37.98], [-7.33, 7.71, 37.45], [-3.16, 11.84, 37.45], [-8.57, 8.6, 36.9], [-2.43, 7.36, 36.12], [-6.25, 7.5, 36.27], [-5.29, 9.7, 35.21], [-3.05, 6.6, 34.85], [-5.7, 8.17, 34.92], [-4.43, 7.32, 34.39], [-6.87, 8.05, 33.82], [-3.65, 11.26, 33.87], [-8.53, 6.43, 32.45], [-7.55, 7.72, 32.41], [-3.45, 11.85, 32.38], [-8.43, 9.06, 31.97], [-6.34, 7.52, 31.27], [-0.52, 2.87, 50.97], [-3.54, 5.14, 50.45], [-2.98, 6.7, 50.02], [-3.73, 3.89, 49.53], [-2.83, 2.63, 49.53], [-4.98, 3.81, 48.58], [-2.35, 6.28, 48.53], [-1.04, 8.53, 47.89], [-0.69, 10.0, 47.36], [-1.54, 7.08, 47.38], [-1.96, 10.87, 46.91], [-0.82, 2.63, 46.09], [0.34, 9.88, 46.13], [-3.58, 5.07, 45.4], [-1.51, 1.83, 44.87], [-3.99, 3.6, 44.87], [-2.75, 2.71, 44.35], [-5.0, 3.8, 43.63], [-2.16, 6.34, 43.63], [-1.08, 8.6, 42.93], [-0.67, 10.07, 42.4], [-1.5, 7.13, 42.4], [-1.92, 10.95, 41.87], [-0.84, 2.62, 41.16], [0.34, 9.87, 41.16], [-3.58, 5.07, 40.45], [-1.51, 1.83, 39.92], [-3.99, 3.6, 39.92], [-2.75, 2.71, 39.4], [-5.0, 3.8, 38.69], [-2.16, 6.34, 38.69], [-1.08, 8.6, 37.98], [-0.67, 10.07, 37.45], [-1.5, 7.13, 37.45], [-1.93, 10.95, 36.91], [-0.91, 2.57, 36.26], [0.35, 9.99, 36.18], [-3.28, 5.07, 35.33], [-1.45, 1.84, 34.93], [-3.9, 3.63, 34.95], [-2.74, 2.65, 34.4], [-4.89, 3.94, 33.69], [-2.14, 6.62, 33.49], [-1.26, 8.97, 32.76], [-0.73, 10.45, 32.45], [-1.48, 7.43, 32.24], [-1.84, 11.59, 32.06], [-4.85, 3.5, 31.05], [-3.85, 12.28, 50.97], [3.12, 7.5, 50.45], [-1.31, 1.99, 50.02], [2.93, 6.25, 49.53], [-6.16, 12.05, 49.53], [1.67, 6.17, 48.58], [-0.69, 1.58, 48.53], [0.62, 3.82, 47.89], [0.98, 5.3, 47.36], [0.12, 2.37, 47.38], [-0.3, 6.16, 46.91], [-4.15, 12.05, 46.09], [2.0, 5.17, 46.13], [3.08, 7.42, 45.4], [-4.84, 11.25, 44.87], [2.67, 5.95, 44.87], [-6.08, 12.13, 44.35], [1.65, 6.16, 43.63], [-0.5, 1.63, 43.63], [0.58, 3.89, 42.93], [0.99, 5.36, 42.4], [0.17, 2.42, 42.4], [-0.25, 6.24, 41.87], [-4.17, 12.04, 41.16], [2.0, 5.16, 41.16], [3.08, 7.42, 40.45], [-4.84, 11.25, 39.92], [2.67, 5.95, 39.92], [-6.08, 12.13, 39.4], [1.65, 6.16, 38.69], [-0.5, 1.63, 38.69], [0.58, 3.89, 37.98], [0.99, 5.36, 37.45], [0.17, 2.42, 37.45], [-0.25, 6.24, 36.91], [-4.27, 11.95, 36.28], [2.13, 5.17, 36.32], [3.14, 7.38, 35.22], [-4.85, 11.23, 34.96], [2.64, 5.87, 34.97], [-6.11, 12.06, 34.38], [1.36, 5.84, 33.99], [-0.27, 1.9, 33.82], [0.02, 4.14, 32.4], [0.89, 5.5, 32.49], [-0.01, 2.51, 32.35], [0.03, 6.81, 31.98], [2.19, 5.32, 31.58]], "relaxed_positions_A": [[0.76, 3.3, 6.63], [-0.4, 5.73, 7.48], [-5.86, 7.71, 7.5], [-0.76, 1.59, 8.2], [-5.71, 12.68, 8.44], [-7.09, 10.12, 8.63], [0.38, 4.24, 9.69], [-8.39, 7.72, 9.63], [1.91, 6.64, 10.38], [-4.71, 9.4, 10.53], [-1.92, 5.28, 11.07], [2.86, 4.05, 11.65], [0.6, 2.22, 11.89], [-7.42, 7.06, 12.62], [-3.67, 7.06, 12.62], [-5.62, 9.27, 13.39], [-0.86, 4.08, 13.58], [1.87, 5.3, 14.15], [1.64, 2.32, 14.72], [-1.87, 6.62, 14.91], [-4.6, 7.72, 15.68], [-5.85, 11.25, 15.68], [-0.62, 3.09, 16.44], [0.39, 5.85, 16.64], [-6.87, 8.83, 17.21], [-9.6, 7.62, 17.78], [3.12, 5.74, 17.97], [-4.92, 10.59, 18.74], [1.32, 3.53, 18.74], [-0.62, 5.74, 19.5], [-5.85, 7.62, 19.7], [-0.62, 1.77, 20.27], [4.14, 5.85, 20.84], [-6.87, 10.15, 21.03], [0.39, 4.19, 21.79], [-8.35, 7.72, 21.79], [1.87, 6.62, 22.56], [-4.6, 9.38, 22.75], [-1.87, 5.3, 23.32], [-7.1, 11.15, 23.89], [0.62, 2.21, 24.09], [-7.42, 7.06, 24.85], [-3.67, 7.06, 24.85], [-5.62, 9.28, 25.61], [-0.91, 4.09, 25.81], [1.88, 5.31, 26.4], [1.68, 2.38, 26.91], [-1.85, 6.58, 27.27], [-4.62, 7.73, 27.95], [-5.83, 11.29, 27.89], [-0.64, 3.06, 28.6], [0.43, 5.79, 28.87], [-6.84, 8.88, 29.45], [-9.28, 7.75, 29.57], [3.48, 6.07, 30.14], [-4.83, 10.92, 30.97], [-1.74, 10.36, 6.63], [-7.89, 5.73, 7.48], [1.63, 7.71, 7.5], [-3.26, 8.65, 8.2], [-3.22, 5.62, 8.44], [0.4, 10.12, 8.63], [-2.12, 11.3, 9.69], [-0.9, 7.72, 9.63], [-5.58, 6.64, 10.38], [-2.21, 2.33, 10.53], [-4.42, 12.34, 11.07], [-4.63, 4.05, 11.65], [-1.89, 9.28, 11.89], [0.07, 7.06, 12.62], [3.82, 7.06, 12.62], [-3.12, 2.21, 13.39], [-3.35, 11.15, 13.58], [-5.62, 5.3, 14.15], [-0.86, 9.38, 14.72], [-4.37, 13.68, 14.91], [2.89, 7.72, 15.68], [-3.35, 4.19, 15.68], [-3.12, 10.15, 16.44], [-7.1, 5.85, 16.64], [0.62, 8.83, 17.21], [-2.11, 7.62, 17.78], [-4.37, 5.74, 17.97], [-2.42, 3.53, 18.74], [-1.17, 10.59, 18.74], [-8.11, 5.74, 19.5], [1.64, 7.62, 19.7], [-3.12, 8.83, 20.27], [-3.35, 5.85, 20.84], [-4.37, 3.09, 21.03], [-2.11, 11.25, 21.79], [-0.86, 7.72, 21.79], [-5.62, 6.62, 22.56], [-2.11, 2.32, 22.75], [-4.37, 12.36, 23.32], [-4.6, 4.08, 23.89], [-1.87, 9.27, 24.09], [0.07, 7.06, 24.85], [3.82, 7.06, 24.85], [1.86, 9.26, 25.62], [-3.32, 11.11, 25.8], [-5.57, 5.27, 26.4], [-0.83, 9.34, 27.13], [-9.3, 6.64, 27.01], [2.83, 7.76, 27.79], [-3.38, 4.25, 28.24], [-3.21, 10.22, 28.7], [-7.08, 5.78, 28.77], [0.72, 8.78, 29.57], [-2.45, 7.65, 30.28], [-4.82, 5.85, 30.3], [-1.79, 1.89, 31.09], [-2.22, 7.59, 51.0], [-5.24, 9.86, 50.48], [-4.68, 11.42, 50.05], [-5.44, 8.61, 49.57], [-4.53, 7.35, 49.56], [-6.69, 8.53, 48.61], [-4.05, 11.0, 48.56], [-7.74, 6.19, 47.93], [-7.38, 7.66, 47.39], [-3.25, 11.79, 47.42], [-8.66, 8.52, 46.94], [-2.52, 7.35, 46.13], [-6.36, 7.54, 46.16], [-5.28, 9.79, 45.43], [-3.21, 6.55, 44.91], [-5.7, 8.32, 44.91], [-4.45, 7.43, 44.38], [-6.71, 8.52, 43.67], [-3.86, 11.05, 43.67], [-7.78, 6.25, 42.96], [-7.37, 7.73, 42.43], [-3.2, 11.85, 42.43], [-8.61, 8.61, 41.91], [-2.55, 7.34, 41.19], [-6.36, 7.52, 41.19], [-5.28, 9.79, 40.49], [-3.21, 6.55, 39.96], [-5.7, 8.32, 39.96], [-4.45, 7.43, 39.43], [-6.71, 8.52, 38.72], [-3.86, 11.05, 38.72], [-7.78, 6.25, 38.01], [-7.37, 7.73, 37.49], [-3.2, 11.85, 37.49], [-8.61, 8.61, 36.95], [-2.46, 7.37, 36.17], [-6.28, 7.51, 36.32], [-5.34, 9.72, 35.3], [-3.1, 6.62, 34.88], [-5.75, 8.2, 34.97], [-4.47, 7.35, 34.45], [-6.92, 8.1, 33.88], [-3.69, 11.23, 33.9], [-8.53, 6.42, 32.55], [-7.58, 7.74, 32.46], [-3.49, 11.84, 32.41], [-8.5, 9.05, 32.06], [-6.38, 7.55, 31.35], [-0.56, 2.88, 51.0], [-3.58, 5.15, 50.48], [-3.02, 6.71, 50.05], [-3.77, 3.91, 49.57], [-2.87, 2.64, 49.56], [-5.02, 3.82, 48.61], [-2.39, 6.3, 48.56], [-1.08, 8.54, 47.93], [-0.73, 10.02, 47.39], [-1.58, 7.09, 47.42], [-2.0, 10.88, 46.94], [-0.86, 2.64, 46.13], [0.3, 9.89, 46.16], [-3.62, 5.08, 45.43], [-1.54, 1.84, 44.91], [-4.03, 3.61, 44.91], [-2.79, 2.72, 44.38], [-5.04, 3.81, 43.67], [-2.2, 6.35, 43.67], [-1.12, 8.61, 42.96], [-0.71, 10.08, 42.43], [-1.53, 7.14, 42.43], [-1.96, 10.96, 41.91], [-0.88, 2.64, 41.19], [0.3, 9.88, 41.19], [-3.62, 5.08, 40.49], [-1.54, 1.84, 39.96], [-4.03, 3.61, 39.96], [-2.79, 2.72, 39.43], [-5.04, 3.81, 38.72], [-2.2, 6.35, 38.72], [-1.12, 8.61, 38.01], [-0.71, 10.08, 37.49], [-1.53, 7.14, 37.49], [-1.96, 10.96, 36.96], [-0.95, 2.58, 36.3], [0.31, 10.01, 36.22], [-3.33, 5.1, 35.37], [-1.51, 1.83, 34.98], [-3.94, 3.66, 34.97], [-2.79, 2.66, 34.46], [-4.92, 3.97, 33.71], [-2.2, 6.64, 33.52], [-1.24, 8.97, 32.83], [-0.74, 10.45, 32.45], [-1.5, 7.45, 32.27], [-1.88, 11.56, 32.09], [-4.88, 3.48, 31.06], [-3.89, 12.3, 51.0], [3.08, 7.51, 50.48], [-1.35, 2.0, 50.05], [2.89, 6.26, 49.57], [-6.2, 12.06, 49.56], [1.64, 6.18, 48.61], [-0.72, 1.59, 48.56], [0.58, 3.84, 47.93], [0.94, 5.31, 47.39], [0.08, 2.38, 47.42], [-0.34, 6.17, 46.94], [-4.19, 12.06, 46.13], [1.96, 5.18, 46.16], [3.04, 7.43, 45.43], [-4.87, 11.26, 44.91], [2.63, 5.96, 44.91], [-6.12, 12.14, 44.38], [1.62, 6.17, 43.67], [-0.53, 1.64, 43.67], [0.55, 3.9, 42.96], [0.95, 5.37, 42.43], [0.13, 2.43, 42.43], [-0.29, 6.25, 41.91], [-4.21, 12.05, 41.19], [1.96, 5.17, 41.19], [3.04, 7.43, 40.49], [-4.87, 11.26, 39.96], [2.63, 5.96, 39.96], [-6.12, 12.14, 39.43], [1.62, 6.17, 38.72], [-0.53, 1.64, 38.72], [0.55, 3.9, 38.01], [0.95, 5.37, 37.49], [0.13, 2.43, 37.49], [-0.29, 6.25, 36.96], [-4.31, 11.97, 36.31], [2.1, 5.17, 36.38], [3.06, 7.38, 35.32], [-4.88, 11.24, 34.99], [2.59, 5.87, 35.02], [-6.14, 12.09, 34.44], [1.31, 5.83, 34.05], [-0.33, 1.85, 33.88], [-0.03, 4.12, 32.49], [0.85, 5.48, 32.54], [-0.08, 2.48, 32.4], [-0.03, 6.77, 32.04], [2.16, 5.32, 31.66]], "largest_force_eV_per_A": 0.079}, "notes_on_the_results": {"warnings": ["Th₃P₄'s bare levels, and so the dipole, are those of its partly filled plane, and may be far from a real surface's. So may the line-up, where the crystals hardly bond.", "Alone, the slab of SiO₂ has states deep in its gap, as a face that isn't fully reconstructed does. Its bare levels, the dipole and the work may therefore be far from a real surface's, and so may the line-up where the crystals hardly bond.", "The joined cell has rearranged, moving an atom of P in Th₃P₄ by 1.8 Å, and another search could end elsewhere.", "Alone, the slab of SiO₂ has rearranged, moving an atom of O by 2.0 Å. Its bare levels are that slab's, and the work is measured against it.", "The joined cell is the search's own, and wasn't started again from the lower bare film, so it may not be the lowest. A lower one would have a higher work, and could have another line-up and dipole.", "The comparison with measurements had each search's own bare slabs and joined cell, so it doesn't test a work that is found this way."]}, "run_times": ["structure search with the learned potential PET-MAD and D3 (256 atoms): 785 s on 16 vCPUs (AMD EPYC).", "r²SCAN+rVV10 potentials and edges of a bulk crystal in our DFT code, 2 runs (6 to 14 atoms): 6 to 12 s each on 16 vCPUs (AMD EPYC).", "HSE06 band edges of a bulk crystal in our DFT code, 2 runs (6 to 14 atoms): 8 to 38 s each on 16 vCPUs (AMD EPYC).", "r²SCAN+rVV10 relaxation of a slab in our DFT code, 3 runs (112 to 256 atoms): 161 to 1,768 s each on 16 vCPUs (Intel Xeon).", "r²SCAN+rVV10 single point of a slab in our DFT code, 3 runs (112 to 256 atoms): 76 to 866 s each on 16 vCPUs (AMD EPYC, Intel Xeon).", "r²SCAN+rVV10 relaxation of the film that starts from the table's slab in our DFT code (144 atoms): 294 s on 16 vCPUs (Intel Xeon).", "r²SCAN+rVV10 single point of the film that starts from the table's slab in our DFT code (144 atoms): 128 s on 16 vCPUs (Intel Xeon).", "HSE06 band edges of Th₃P₄, at listed points and over the zone, in our DFT code (14 atoms): 28 s on 16 vCPUs (AMD EPYC).", "HSE06 band edges of SiO₂, at listed points and over the zone, in our DFT code (6 atoms): 9 s on 16 vCPUs (AMD EPYC)."]}